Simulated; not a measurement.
{"series": "Single impacts of Ar at 15 eV on bare W(110), along the normal", "what_changes": "the aim", "about": "These values are gathered from the members' own records, and the series may have further members that aren't given here. A pair of members is compared in the methods that have both. The methods disagree on it if two put it in opposite orders, each by more than any stated margin, and it's otherwise too close to tell if one is within that margin. Signs are counted likewise. A percentage is null where the mean size is within the margin. Agreement between methods doesn't show that they're right.", "quantities": [{"quantity": "the share of its energy that the projectile takes away, in %", "methods_and_checks": ["Each value is from one trajectory of a neutral atom into a slab at rest, by Born–Oppenheimer dynamics in VASP in the functional that is named. In r²SCAN this method passed our check against measured scattering and trapping of noble gases on Pt and W, which doesn't test damage or sputtering. The periodic cells are small, which can change what leaves and the damage. Such cells were tested against much larger ones with Ar, on a learned potential. Where either cell lost an atom off its top, both lost as many in about 70%. The counts of broken bonds differed by 28% of their mean. Bonds are judged by distance."], "members": [{"member": "a point 0.1 Å from the highest W atom", "note": "In r²SCAN: The Ar is reflected, and keeps 8.09 eV (53.9% of its energy). Nothing else leaves within 169 fs. No bond is left broken or new.", "r²SCAN": 53.9}, {"member": "a point 0.1 Å from the middle of the widest gap between the top atoms", "note": "In r²SCAN: The Ar is reflected, and keeps 6.77 eV (45.1% of its energy). Nothing else leaves within 174 fs. No bond is left broken or new.", "r²SCAN": 45.1}, {"member": "point 1 of an evenly scattered sequence", "note": "In r²SCAN: The Ar is reflected, and keeps 9.32 eV (62.2% of its energy). Nothing else leaves within 270 fs. No bond is left broken or new.", "r²SCAN": 62.2}]}, {"quantity": "the projectile's greatest depth beneath the host's highest atom, in Å", "methods_and_checks": ["Each value is from one trajectory of a neutral atom into a slab at rest, by Born–Oppenheimer dynamics in VASP in the functional that is named. In r²SCAN this method passed our check against measured scattering and trapping of noble gases on Pt and W, which doesn't test damage or sputtering."], "members": [{"member": "a point 0.1 Å from the highest W atom", "r²SCAN": -1.59}, {"member": "a point 0.1 Å from the middle of the widest gap between the top atoms", "r²SCAN": -0.78}, {"member": "point 1 of an evenly scattered sequence", "r²SCAN": -1.33}]}, {"quantity": "the greatest kinetic energy of any of the slab's atoms, in eV", "methods_and_checks": ["Each value is from one trajectory of a neutral atom into a slab at rest, by Born–Oppenheimer dynamics in VASP in the functional that is named. In r²SCAN this method passed our check against measured scattering and trapping of noble gases on Pt and W, which doesn't test damage or sputtering."], "members": [{"member": "a point 0.1 Å from the highest W atom", "r²SCAN": 6.08}, {"member": "a point 0.1 Å from the middle of the widest gap between the top atoms", "r²SCAN": 2.09}, {"member": "point 1 of an evenly scattered sequence", "r²SCAN": 4.14}]}, {"quantity": "the potential energy at the step with the greatest force on the projectile, in eV", "methods_and_checks": ["Single points in VASP on structures from one r²SCAN trajectory for each member, counted from the slab at rest and the projectile far away. All the methods share those structures, and what an impact leaves is partly chance, so their agreement doesn't make a jump between members a trend. No such energy has been checked against a measurement."], "members": [{"member": "a point 0.1 Å from the highest W atom", "r²SCAN": 13.02, "r²SCAN+rVV10": 12.82, "PBEsol": 12.28, "RPBE": 13.64}, {"member": "a point 0.1 Å from the middle of the widest gap between the top atoms", "r²SCAN": 12.2, "r²SCAN+rVV10": 11.96, "PBEsol": 11.15, "RPBE": 13.13}, {"member": "point 1 of an evenly scattered sequence", "r²SCAN": 10.88, "r²SCAN+rVV10": 10.66, "PBEsol": 10.09, "RPBE": 11.56}], "agreement": {"margin": 0.2, "all methods": {"on_each_member's_sign": {"agree": 3, "disagree": 0}, "on_each_pair's_order": {"agree": 3, "disagree": 0}}, "r²SCAN+rVV10 against r²SCAN": {"on_each_member's_sign": {"agree": 3, "disagree": 0}, "on_each_pair's_order": {"agree": 3, "disagree": 0}, "mean_difference": -0.22, "mean_absolute_difference_as_percent_of_the_mean_size": 1.8, "mean_absolute_difference_in_changes_between_members_as_percent_of_their_mean_size": 1.9}, "PBEsol against r²SCAN": {"on_each_member's_sign": {"agree": 3, "disagree": 0}, "on_each_pair's_order": {"agree": 3, "disagree": 0}, "mean_difference": -0.86, "mean_absolute_difference_as_percent_of_the_mean_size": 7.1, "mean_absolute_difference_in_changes_between_members_as_percent_of_their_mean_size": 14.5}, "RPBE against r²SCAN": {"on_each_member's_sign": {"agree": 3, "disagree": 0}, "on_each_pair's_order": {"agree": 3, "disagree": 0}, "mean_difference": 0.743, "mean_absolute_difference_as_percent_of_the_mean_size": 6.2, "mean_absolute_difference_in_changes_between_members_as_percent_of_their_mean_size": 14.5}}}]}